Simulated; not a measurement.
{"material": "I4₁/amd YSi₂(001) on C2/m Gd₃BiO₃(100)", "family": "metals on semiconductors and insulators", "design": {"substrate": "Gd3BiO3", "film": "YSi2", "fit": 1}, "method": "One abrupt interface between two stoichiometric slabs in vacuum, at 0 K, with the film strained to the substrate. Indices are on the axes of each space group's standard setting. Each crystal was relaxed beforehand in r²SCAN+rVV10 in VASP. The learned potential PET-MAD ranked its faces and endings, and with D3 chose the arrangement, and but for magnetic metals and some other magnets set the film's thinning and inner displacements and each slab's far face, which DFT holds as they are. r²SCAN+rVV10 in our DFT code (PAW, 480 eV, dipole correction) relaxed up to 6 Å on each side of the interface, and the same atoms of each slab alone, for up to three pairs of endings. The values are those of the pair with the highest work of separation less the cost of its two cuts, which is the potential's less what the bare slabs gain in DFT. Band edges are those of the unstrained bulk crystals in HSE06, plus any spin–orbit shift from r²SCAN in VASP, lined up by the atoms' potentials in each slab's middle, and followed to the interface along any field there.", "check_against_measurements": {"summary": "The barriers were compared with published measurements on 249 pairs, whatever face was measured and with a pair's two barriers related by its measured gap, and were 0.45 eV off for electrons and 0.53 for holes (root mean square), with the largest misses on wide gaps. Their differences between two substrates under one metal beat predicting none, though for electrons only narrowly without the gaps of over 5 eV, but those between two metals on one substrate didn't: they were 0.44 eV off against 0.38, though 70% of those measured at 0.2 eV or more had the right sign. The works were compared with those of 62 pairs, mostly from liquid drops on ceramics or glass and then raised by 28% (the median by which the solid metals' calculated surface energies exceed their liquids' measured surface tensions), and were 0.76 J/m² too high on average, most of all on nitrides, SiC and diamond, and their differences were worse than predicting none (1.04 against 0.54 J/m²). The dipole is unchecked. Where two metals' barriers were calculated to differ by 0.65 eV or more, the measured difference was typically a third of that, so a ranking of metals is the calculation's, and may not hold in real contacts. The 25 electron barriers that were calculated at 0.6 eV or less, with 1.5 eV or more for holes, were 0.5 eV too low on average. About a fifth of the library was added after this comparison: most of its magnets, ordered alloys and semimetals, every crystal of over 24 atoms, and those with Pr, Nd or a noble gas. Eleven electron barriers with those metals, seven of them Cr's, were then 0.77 eV off, or 0.43 without Cr on BN, which was 2.2 eV too low. Three more were stopped unfinished.", "properties": {"electron barrier": {"bar": "missed, with an error in a change of substrate of 0.63 eV, against a bar of 0.40 and 1.31 for predicting no change", "least_change_taken_as_resolved": "0.65 eV"}, "hole barrier": {"bar": "missed, with an error in a change of substrate of 0.80 eV, against a bar of 0.40 and 1.71 for predicting no change", "least_change_taken_as_resolved": "0.8 eV"}}, "failed": {"a barrier's change between two metals on one substrate": "an error of 0.44 eV, against a bar of 0.40 and 0.38 for predicting no change", "work of separation": "an error in a change of 1.04 J/m², against a bar of 0.45 and 0.54 for predicting no change"}}, "known_limit": "Against measurements of liquid metals on crystals with a gap, this method's works of separation did worse than predicting no change. They are those of ideal, clean faces, and can be many times the measured ones, above all on diamond, SiC and nitrides. Where our DFT code holds a lanthanide's 4f shell in the core, it uses pslibrary's PAW files with an added f projector. That projector was set by agreement with VASP, so a repeat in VASP isn't wholly independent.", "warnings": ["Spin–orbit coupling may close or invert Gd₃BiO₃'s gap, which these edges don't allow for, so they may be out by a few tenths of an eV.", "The 4f electrons of Gd are held in the core, as for a trivalent atom, by pslibrary's PAW files with an added f projector that was set by agreement with VASP.", "Nothing tests how far the two crystals would react in time, or whether this interface could be grown. Other faces, endings or oxygen contents can give very different values."], "caution": "Some of these results are doubtful; see the notes after them.", "substrate": {"formula": "Gd3BiO3", "space_group": "C2/m", "lattice_lengths_A": [13.196, 3.935, 11.794], "face": "(100)", "cells_in_the_ending": 1, "outer_planes_before_relaxing": "O, Gd₂Bi at 0.7 Å, GdO at 1.1 Å, O at 1.5 Å", "on_the_relaxed_bare_face": "each element's outermost atom lies at a depth of 0.0 Å for O, 0.4 Å for Bi and 0.7 Å for Gd", "hse06_gap_eV": 0.62, "r2scan_rvv10_gap_without_spin_orbit_coupling_eV": 0.48, "spin_orbit_coupling_included": true, "bare_ionisation_energy_eV": 2.56, "bare_electron_affinity_eV": 1.94}, "film": {"formula": "YSi2", "space_group": "I4_1/amd", "lattice_lengths_A": [3.953, 3.953, 14.593], "face": "(001)", "cells_in_the_ending": 1, "outer_planes_before_relaxing": "Si, Y at 1.2 Å, Si at 2.4 Å", "on_the_relaxed_bare_face": "each element's outermost atom lies at a depth of 0.0 Å for Si and 1.1 Å for Y", "note": "The lattice lengths are the unstrained crystal's, and the bare levels the strained film's.", "bare_work_function_eV": 4.48}, "fit": "3 cells of YSi₂(001) on 1 of Gd₃BiO₃(100), with [010] along [010], in 46.4 Å² and 92 atoms; the film is strained by −0.5% and −0.5% in the plane and +0.9% along its normal", "values": {"electron_barrier_eV": 0.88, "hole_barrier_eV": -0.26, "work_of_separation_J_per_m2": 1.42, "shortest_distance_across_A": 2.21, "interface_dipole_eV": 1.66}, "standard_errors": {"electron_barrier_eV": 0.26, "hole_barrier_eV": 0.26, "interface_dipole_eV": 0.26}, "definitions": {"electron_barrier_eV": "The substrate's conduction edge less the Fermi level.", "hole_barrier_eV": "The Fermi level less the substrate's valence edge.", "work_of_separation_J_per_m2": "The energy to part the interface into two relaxed slabs, with the film still strained.", "shortest_distance_across_A": "The shortest distance between an atom of the substrate and one of the film.", "interface_dipole_eV": "How far joining raises the film's levels against the substrate's, from where a common vacuum level puts them.", "standard_errors": "Rough allowances for tied endings, a field in a slab, charge in r²SCAN's bands or a semimetal's gap on the k-mesh. They aren't statistical, and leave out the method's own error."}, "search": ["the learned potential PET-MAD, with D3's dispersion, relaxed 32 placings, and has a work of separation of 1.43 J/m² for this one", "Gd₃BiO₃ ends, before relaxing and in one cell of its face, in O, Gd₂Bi at 0.7 Å, GdO at 1.1 Å, O at 1.5 Å", "YSi₂ ends, before relaxing and in one cell of its face, in Si, Y at 1.2 Å, Si at 2.4 Å", "the potential has no spin, and was given Y in place of Gd"], "other_endings": [], "bonding": "shortest distance across 2.21 Å (Y–O, the film's atom first); contacts within 1.17 times their covalent radii and 0.7 Å of both atoms' shortest: Y–O 2.2 per nm² at 2.21 Å, Si–Bi 2.2 per nm² at 2.66 Å, Si–Gd 15.1 per nm² at 3.01–3.59 Å, Y–Gd 2.2 per nm² at 3.74 Å", "structure": {"cell_A": [[3.935, 0.0, 0.0], [0.0, 11.794, 0.0], [0.0, 0.0, 50.4]], "symbols": "O Bi Gd Gd Gd O O O O Gd Gd Gd Bi O O Bi Gd Gd Gd O O O O Gd Gd Gd Bi O O Bi Gd Gd Gd O O O O Gd Gd Gd Bi O O Bi Gd Gd Gd O O O O Gd Gd Gd Bi O Si Y Si Si Y Si Si Y Si Si Y Si Si Y Si Si Y Si Si Y Si Si Y Si Si Y Si Si Y Si Si Y Si Si Y Si", "substrate_atoms": 56, "positions_from_the_learned_potential_A": [[3.93, 2.96, 7.18], [1.96, 8.06, 7.39], [3.93, 5.14, 7.8], [3.93, 10.63, 7.86], [1.97, 2.32, 7.98], [1.96, 11.75, 8.13], [1.97, 4.48, 8.51], [3.93, 5.83, 9.9], [3.93, 10.35, 10.06], [3.93, 7.99, 10.21], [1.96, 11.49, 10.55], [1.97, 5.07, 10.69], [0.0, 2.2, 10.67], [1.97, 7.56, 11.28], [1.97, 11.38, 12.74], [3.93, 4.95, 13.4], [1.97, 2.1, 13.42], [1.97, 7.51, 13.51], [0.0, 10.92, 13.78], [3.93, 8.6, 13.87], [0.0, 1.31, 14.21], [1.97, 2.69, 15.61], [1.97, 7.19, 15.95], [1.97, 4.87, 16.04], [3.93, 8.28, 16.31], [3.93, 1.89, 16.4], [1.97, 10.84, 16.42], [0.0, 4.41, 17.08], [3.93, 8.22, 18.54], [1.97, 1.79, 19.19], [0.0, 10.74, 19.21], [0.0, 4.35, 19.3], [1.97, 7.76, 19.58], [1.97, 5.45, 19.67], [1.97, 9.94, 20.0], [3.93, 11.33, 21.41], [0.0, 4.03, 21.74], [0.0, 1.71, 21.83], [1.97, 5.12, 22.1], [1.97, 10.53, 22.19], [0.0, 7.68, 22.21], [1.97, 1.25, 22.87], [1.97, 5.01, 24.32], [0.0, 10.42, 24.95], [1.97, 7.55, 24.98], [1.97, 1.21, 25.12], [0.01, 4.58, 25.33], [0.0, 2.32, 25.54], [0.0, 6.73, 25.73], [1.97, 8.18, 27.09], [1.97, 0.9, 27.37], [1.98, 10.35, 27.73], [0.01, 1.9, 27.98], [0.01, 7.48, 27.89], [1.96, 4.69, 27.97], [0.01, 9.66, 28.52], [0.02, 11.48, 43.22], [1.99, 9.52, 42.12], [0.02, 11.49, 40.93], [0.02, 9.52, 39.67], [1.98, 11.49, 38.47], [0.01, 9.53, 37.36], [1.98, 9.53, 36.08], [0.01, 11.49, 34.96], [1.98, 9.52, 33.76], [1.98, 11.46, 32.53], [0.01, 9.65, 30.78], [1.98, 7.46, 30.25], [0.02, 7.55, 43.22], [1.99, 5.59, 42.12], [0.02, 7.56, 40.93], [0.02, 5.59, 39.67], [1.98, 7.56, 38.47], [0.01, 5.59, 37.36], [1.98, 5.59, 36.08], [0.01, 7.55, 34.95], [1.98, 5.58, 33.72], [1.98, 7.58, 32.52], [0.01, 5.54, 31.3], [1.98, 3.14, 30.1], [0.02, 3.62, 43.22], [1.99, 1.66, 42.12], [0.02, 3.62, 40.93], [0.02, 1.66, 39.67], [1.98, 3.63, 38.47], [0.01, 1.66, 37.36], [1.98, 1.66, 36.08], [0.01, 3.64, 34.93], [1.98, 1.69, 33.77], [1.98, 3.65, 32.41], [0.01, 1.66, 31.63], [1.98, 0.03, 30.27]], "relaxed_positions_A": [[3.93, 2.96, 7.18], [1.96, 8.06, 7.39], [3.93, 5.14, 7.8], [3.93, 10.63, 7.86], [1.97, 2.32, 7.98], [1.96, 11.75, 8.13], [1.97, 4.48, 8.51], [3.93, 5.83, 9.9], [3.93, 10.35, 10.06], [3.93, 7.99, 10.21], [1.96, 11.49, 10.55], [1.97, 5.07, 10.69], [0.0, 2.2, 10.67], [1.97, 7.56, 11.28], [1.97, 11.38, 12.74], [3.93, 4.95, 13.4], [1.97, 2.1, 13.42], [1.97, 7.51, 13.51], [0.0, 10.92, 13.78], [3.93, 8.6, 13.87], [0.0, 1.31, 14.21], [1.97, 2.69, 15.61], [1.97, 7.19, 15.95], [1.97, 4.87, 16.04], [3.93, 8.28, 16.31], [3.93, 1.89, 16.4], [1.97, 10.84, 16.42], [0.0, 4.41, 17.08], [3.93, 8.22, 18.54], [1.97, 1.79, 19.19], [0.0, 10.74, 19.21], [0.0, 4.35, 19.3], [1.97, 7.76, 19.58], [1.97, 5.45, 19.67], [1.97, 9.94, 20.0], [3.93, 11.33, 21.41], [0.0, 4.03, 21.74], [0.0, 1.71, 21.83], [1.97, 5.12, 22.1], [1.97, 10.53, 22.19], [0.0, 7.68, 22.21], [1.97, 1.25, 22.87], [1.97, 4.98, 24.32], [0.0, 10.42, 25.0], [1.97, 7.62, 24.98], [1.97, 1.17, 25.15], [0.0, 4.57, 25.33], [0.0, 2.29, 25.61], [0.0, 6.75, 25.75], [1.97, 8.19, 27.13], [1.97, 0.92, 27.44], [1.97, 10.36, 27.76], [0.0, 1.94, 28.03], [0.0, 7.45, 27.93], [1.97, 4.69, 27.98], [0.0, 9.65, 28.63], [0.01, 11.49, 43.44], [1.98, 9.53, 42.34], [0.01, 11.49, 41.15], [0.01, 9.53, 39.89], [1.98, 11.5, 38.69], [0.01, 9.53, 37.57], [1.98, 9.53, 36.3], [0.01, 11.51, 35.13], [1.97, 9.53, 33.94], [1.97, 11.44, 32.64], [0.0, 9.66, 30.84], [1.97, 7.46, 30.4], [0.01, 7.56, 43.44], [1.98, 5.6, 42.34], [0.01, 7.56, 41.15], [0.01, 5.6, 39.89], [1.98, 7.57, 38.69], [0.01, 5.6, 37.57], [1.98, 5.6, 36.3], [0.01, 7.54, 35.1], [1.97, 5.58, 33.88], [1.97, 7.59, 32.66], [0.0, 5.51, 31.42], [1.97, 3.26, 30.21], [0.01, 3.63, 43.44], [1.98, 1.67, 42.34], [0.01, 3.63, 41.15], [0.01, 1.67, 39.89], [1.98, 3.63, 38.69], [0.01, 1.67, 37.57], [1.98, 1.67, 36.3], [0.01, 3.65, 35.09], [1.97, 1.7, 33.94], [1.97, 3.66, 32.55], [0.0, 1.69, 31.76], [1.97, 0.07, 30.37]], "largest_force_eV_per_A": 0.059}, "notes_on_the_results": {"warnings": ["Alone, the slab of Gd₃BiO₃ has states deep in its gap, as a face that isn't fully reconstructed does. Its bare levels, the dipole and the work may therefore be far from a real surface's, and so may the line-up where the crystals hardly bond.", "The Fermi level has reached r²SCAN's own valence band, whose carriers hold it back, so the barriers are less sure. The edges are read just behind the relaxed atoms.", "A negative barrier's size isn't reliable, since the edges were corrected after the charge had settled, and the k-mesh misses the band's extremum. It means that there is little or no barrier, and that the other is about the gap."]}, "run_times": ["structure search with the learned potential PET-MAD and D3 (92 atoms): 136 s on 16 vCPUs (AMD EPYC).", "r²SCAN+rVV10 potentials and edges of a bulk crystal in our DFT code (14 atoms): 13 s on 16 vCPUs (Intel Xeon).", "HSE06 band edges of a bulk crystal in our DFT code (14 atoms): 165 s on 16 vCPUs (Intel Xeon).", "r²SCAN+rVV10 relaxation of a slab in our DFT code, 2 runs (56 to 92 atoms): 315 to 3,476 s each on 16 vCPUs (Intel Xeon).", "r²SCAN+rVV10 single point of a slab in our DFT code, 2 runs (56 to 92 atoms): 382 to 2,826 s each on 16 vCPUs (Intel Xeon).", "r²SCAN+rVV10 relaxation of a slab in our DFT code (36 atoms): 68 s on 16 vCPUs (Intel Xeon).", "r²SCAN+rVV10 single point of a slab in our DFT code (36 atoms): 55 s on 16 vCPUs (Intel Xeon)."]}